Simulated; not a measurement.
{"formula": "V15Au", "space_group": "Pmmm", "property": "magnetic ground state among collinear orders", "method": {"name": "r²SCAN", "program": "dft", "known_error": "On metals of V to Ni other than oxides and halides in our tests, it told rightly whether a magnet has a net moment or is an antiferromagnet in 82 of 96, made strong magnets' net moments 14% too large on average, and gave moments to 13 of 22 that have no magnetic order. Its competing phases and elements may have used any of our builds. Put on one zero, their energies agreed within 0.13 meV per atom in nine of ten, but about one magnetic run in fifty ended in another state."}, "notes": ["The moments are spins alone, and a site's is that within a sphere whose radius is about 0.4 of its atom's shortest bond.", "A label such as V1 counts that element's sites, in the structure's order.", "The values with spin–orbit coupling rest on a further run, with no atom moved and the spins started along c. All the others leave it out.", "The polarisation is averaged over about 0.1 eV.", "Moments that are too large can reverse the polarisation's sign, as they do in iron.", "In our tests r²SCAN made most magnetic metals' net moments too large, a few by over half. A weak moment can be several times too large, and even a large one may not be real."], "caution": "Some of these results are doubtful; see the notes after them.", "values": {"magnetic_order": "ferrimagnetic", "kind_of_order_is_decided_in_this_method": false, "net_moment_μB_per_formula_unit": 0.09, "magnetisation_T": 0.005, "site_moments_μB": {"V1": -0.14, "V2": -0.13, "V4": 0.2, "V5": -0.05, "V6": 0.05}, "spin_polarisation_at_fermi_level_percent": 1, "with_spin_orbit": {"net_spin_moment_μB_per_formula_unit": 0.13}, "without_it_on_the_same_k_points": {"net_spin_moment_μB_per_formula_unit": 0.14}, "list_of_orders": [{"order": "spins opposed in all of the V4–V5 pairs at 2.37 Å and all of the V1–V4 pairs at 2.69 Å (0.2 μB on V)", "energy_meV_per_magnetic_atom": -0.5}, {"order": "parallel spins on V4 with V1 and V2 opposed", "energy_meV_per_magnetic_atom": 0}, {"order": "no moments", "energy_meV_per_magnetic_atom": 0.5}]}, "structure": {"cell": {"a": 4.783, "b": 4.76, "c": 9.58}, "sites": [["V", "1a", 0, 0, 0], ["V", "2k", 0.2504, 0.5, 0], ["V", "2l", 0.2579, 0.5, 0.5], ["V", "2s", 0.5, 0, 0.1275], ["V", "2s", 0.5, 0, 0.3746], ["V", "2t", 0.5, 0.5, 0.2518], ["V", "4u", 0, 0.2526, 0.2449], ["Au", "1c", 0, 0, 0.5]], "relaxed_in": "r²SCAN", "starting_structure": "a guess, made by putting other elements into another crystal's structure, and relaxing or resizing it with learned potentials"}, "ground_state": {"method": "r²SCAN", "program": "dft", "energy_above_hull_meV_per_atom": 14}, "notes_on_the_results": {"notes": ["By their coarse meshes of k-points, the list's energies can be several meV off.", "The magnetic order is undecided, since the lowest states are too close to rank with confidence. The values are for one of them. Spins are parallel out to 2.66 Å, and opposed in all of the V1–V4 pairs at 2.69 Å and in all of the V2–V4 pairs at 2.93 Å. DFT often gives a metal weak moments that the real one lacks, so this one's may not be real.", "No state is clearly lower than this one, of those found from 13 collinear starts. The list's distances and energies, per magnetic atom, are from rougher runs with fewer k-points, on the structure relaxed from parallel spins. With the full k-points, and relaxed only where that promised a gain, the best other state lies 0.4 meV per magnetic atom lower. That is so slight that the state that parallel spins led to is shown by convention. The atoms that count as magnetic here are 1/3 of the V."]}}